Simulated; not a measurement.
{"subject": "Diffusion of N as an interstitial along the coincidence interface of Al3Sc(111) with two sheets of graphene", "series": ["Interstitials diffusing along the coincidence interface of Al3Sc(111) with two sheets of graphene, in which the moving element changes", "Diffusion of N as an interstitial along interfaces of Al3Sc (L12), in which the liner or cap changes"], "method": "Plane-wave PAW r²SCAN+rVV10, at a cutoff of 510 eV, with no spin–orbit coupling, zero-point energy, tunnelling or entropy. The periodic cell has 136 sites and one defect, 10.0 Å from its images. Its size is fixed, as are the atoms at its second interface, 15.6 Å away through the Al3Sc and 7.0 Å on the other side. The sheets were kept from sliding as a whole. The perfect crystal's cell has 108 sites, and meshes that are about as dense. A learned potential proposed the defect's forms and the hops between them, some of several atoms at once, from 4.5 Å into the Al3Sc, where heights are negative, to 1.0 Å beyond the interface. The guest wasn't tried on the sites of the C or inside that, where it may lie lower. An optimiser of ours then relaxed on r²SCAN+rVV10's forces the forms that might be lowest, and the forms and saddles of the lowest routes, aiming at 0.03 eV/Å, on 4 k-points and with a Gaussian smearing of 0.25 eV. Those runs had no spin. Hops in which atoms pass from site to site in a ring round the cell, or that take an antisite about half its width from the rest of the defect, were left out. Each relaxed hop was traced from end to end, in steps that move no atom by more than about 1 Å, so a short one may have no points but its ends and its top. No frequencies were calculated. Each energy is a single point on 28 k-points, with a search for lower electronic states, extrapolated from a smearing of 0.15 eV. There the program solves a few k-points and interpolates to the rest, and the search's trials take a coarser mesh. The other methods are such single points on r²SCAN+rVV10's deciding structures, on 28 k-points, scaled to their own volume of Al3Sc: rev-vdW-DF2 (480 eV, lengths × 1.0035) and RPBE+D4 (480 eV, lengths × 0.9961). Lengths, charges and moments are r²SCAN+rVV10's. A route is a chain of hops that carries N on without end, at least partly along the named direction, and its migration barrier is its highest point over that defect's lowest form. Each migration barrier counts from the lowest state in its own cell, so where the interface binds the mover it can have a higher one than the crystal and still carry more.", "known_errors": "In random cases without a gap, a second search, twice as hard and on another potential, changed the easiest direction's value by 0.03 eV on average (2% of the mean value), and by over 0.1 eV in 4 of 32, and the other direction's by 0.02 eV on average (1% of the mean value), and by over 0.1 eV in 3 of 32. In tests, mostly of metals' grain boundaries, a new search in a cell of about twice the area changed the easiest direction's value by 0.15 eV on average (8% of the mean value), and by over 0.1 eV in 7 of 12, and the other direction's by 0.13 eV on average (6% of the mean value), and by over 0.1 eV in 3 of 11. One ordered boundary or interface at 0 K isn't a real one, which is more disordered and has many routes.", "lab_check": "This sort missed its lab check, of activation energies along wires' interfaces. Differences between liners or caps were off by 0.39 eV, or 128% of their measured size. Real liners and caps are often amorphous, and ours are crystals.", "clean_interface": {"method": "r²SCAN+rVV10", "surface_cells_of_wire_and_partner": [3, 16], "angle_between_their_shortest_lattice_vectors_deg": 30.0, "wire_strain_percent": 0, "partner_principal_strains_percent": [1.8, 1.8], "wire_thickness_A": 15.6, "partner_thickness_A": 7.0, "wire_atoms_in_a_full_layer": 12, "wire_atoms_added_at_the_interface": 0, "wires_outer_layers": [{"atoms": 12, "spacing_from_the_partners_first_layer_A": 3.65}], "pairs_across_the_interface": {"Al-C": {"shortest_A": 3.61}, "Sc-C": {"shortest_A": 3.73}}, "work_of_separation_J_m2": 0.34, "work_of_parting_one_layer_within_the_wire_J_m2": 2.62, "found_by": "learned potentials' searches over translations and the number of the wire's formula units, with the lowest forms relaxed in r²SCAN+rVV10. The orientation and termination were chosen, and the interface was kept sharp."}, "doubts": ["Some of these results are doubtful; see the notes after them."], "in_the_perfect_crystal": [{"defect": "N as an interstitial", "searched": {"PET-MAD": {"starts": 25, "forms": 2, "paths": 14}, "r²SCAN+rVV10": {"forms": 2, "paths": 2}}, "forms": [{"form": "A", "N": {"neighbours_A": {"Al": [2.02, 2.02, 2.02, 2.02], "Sc": [2.16, 2.16]}, "next_atom_beyond_those_A": 3.56, "Voronoi_volume_A3": 8.8, "Bader_charge_e": -2.69}, "over_the_lowest_form_eV": {"r²SCAN+rVV10": 0.0}}, {"form": "B", "N": {"neighbours_A": {"Al": [1.83, 1.83, 1.84], "Sc": [2.06]}, "next_atom_beyond_those_A": 3.16, "Voronoi_volume_A3": 10.4, "Bader_charge_e": -2.43}, "over_the_lowest_form_eV": {"r²SCAN+rVV10": 0.74}}], "main_hops": [{"hop": 1, "between_forms": ["B", "B"], "atoms_that_move_A": [["N", 1.68]], "N_at_the_top": {"neighbours_A": {"Al": [1.81, 1.81]}, "next_atom_beyond_those_A": 2.06, "Voronoi_volume_A3": 9.6, "Bader_charge_e": -2.6}, "top_over_its_two_ends_eV": {"r²SCAN+rVV10": [0.21, 0.21]}, "top_over_the_lowest_form_eV": {"r²SCAN+rVV10": 0.95}}, {"hop": 2, "between_forms": ["B", "A"], "atoms_that_move_A": [["N", 1.9]], "N_at_the_top": {"neighbours_A": {"Al": [1.79, 1.79]}, "next_atom_beyond_those_A": 2.11, "Voronoi_volume_A3": 10.3, "Bader_charge_e": -2.34}, "top_over_its_two_ends_eV": {"r²SCAN+rVV10": [0.35, 1.09]}, "top_over_the_lowest_form_eV": {"r²SCAN+rVV10": 1.09}}], "lowest_route_in_any_direction": {"hops_in_a_repeat": 3, "repeat_A": 4.08, "highest_hop": 2, "migration_barrier_eV": {"r²SCAN+rVV10": 1.09, "rev-vdW-DF2": 0.96, "RPBE+D4": 1.06}}}], "at_the_interface": [{"defect": "N as an interstitial", "searched": {"PET-MAD": {"starts": 93, "forms": 39, "paths": 1010}, "r²SCAN+rVV10": {"forms": 30, "paths": 23, "further_tops_looked_at": 59}}, "forms": [{"form": "A", "N": {"height_A": -3.1, "neighbours_A": {"Al": [2.0, 2.0, 2.11, 2.12], "Sc": [2.12, 2.14]}, "next_atom_beyond_those_A": 3.54, "Voronoi_volume_A3": 9.0, "Bader_charge_e": -2.65}, "over_the_lowest_form_eV": {"r²SCAN+rVV10": 0.0}}, {"form": "B", "N": {"height_A": -3.1, "neighbours_A": {"Al": [2.0, 2.0, 2.11, 2.12], "Sc": [2.13, 2.14]}, "next_atom_beyond_those_A": 3.54, "Voronoi_volume_A3": 9.1, "Bader_charge_e": -2.65}, "over_the_lowest_form_eV": {"r²SCAN+rVV10": 0.01}}, {"form": "C", "N": {"height_A": -1.08, "neighbours_A": {"Al": [1.82, 1.82], "Sc": [1.95]}, "next_atom_beyond_those_A": 3.01, "Voronoi_volume_A3": 14.0, "Bader_charge_e": -2.18}, "over_the_lowest_form_eV": {"r²SCAN+rVV10": 0.05}}, {"form": "D", "N": {"height_A": -1.7, "neighbours_A": {"Al": [1.87, 1.87, 2.01], "Sc": [2.03]}, "next_atom_beyond_those_A": 3.36, "Voronoi_volume_A3": 12.2, "Bader_charge_e": -2.41}, "atoms_between_sites": ["N", "Sc"], "host_atoms_well_off_their_sites": 1, "over_the_lowest_form_eV": {"r²SCAN+rVV10": 0.05}}, {"form": "E", "N": {"height_A": -1.96, "neighbours_A": {"Al": [1.82, 1.82, 2.04], "Sc": [1.98]}, "next_atom_beyond_those_A": 3.23, "Voronoi_volume_A3": 12.1, "Bader_charge_e": -2.41}, "over_the_lowest_form_eV": {"r²SCAN+rVV10": 0.14}}, {"form": "F", "N": {"height_A": -1.77, "neighbours_A": {"Al": [1.86, 1.87, 2.02], "Sc": [2.01]}, "next_atom_beyond_those_A": 3.38, "Voronoi_volume_A3": 11.9, "Bader_charge_e": -2.41}, "atoms_between_sites": ["N", "Sc"], "host_atoms_well_off_their_sites": 1, "over_the_lowest_form_eV": {"r²SCAN+rVV10": 0.26}}, {"form": "G", "N": {"height_A": -1.0, "neighbours_A": {"Al": [1.82, 1.82], "Sc": [1.92]}, "next_atom_beyond_those_A": 3.02, "Voronoi_volume_A3": 13.7, "Bader_charge_e": -2.14}, "atoms_between_sites": ["N", "Sc"], "host_atoms_well_off_their_sites": 1, "over_the_lowest_form_eV": {"r²SCAN+rVV10": 0.36}}, {"form": "H", "N": {"height_A": -2.27, "neighbours_A": {"Al": [1.87, 1.95, 2.07], "Sc": [2.16]}, "next_atom_beyond_those_A": 2.57, "Voronoi_volume_A3": 11.0, "Bader_charge_e": -2.45}, "atoms_between_sites": ["N", "Sc"], "host_atoms_well_off_their_sites": 1, "over_the_lowest_form_eV": {"r²SCAN+rVV10": 0.68}}], "main_hops": [{"hop": 1, "between_forms": ["H", "D"], "atoms_that_move_A": [["N", 1.56]], "N_at_the_top": {"height_A": -1.69, "neighbours_A": {"Al": [1.83, 2.02, 2.21], "Sc": [2.01]}, "next_atom_beyond_those_A": 2.66, "Voronoi_volume_A3": 12.3, "Bader_charge_e": -2.33}, "top_over_its_two_ends_eV": {"r²SCAN+rVV10": [0.11, 0.75]}, "top_over_the_lowest_form_eV": {"r²SCAN+rVV10": 0.8}}, {"hop": 2, "between_forms": ["D", "G"], "atoms_that_move_A": [["N", 1.92]], "N_at_the_top": {"height_A": -1.24, "neighbours_A": {"Al": [1.81, 1.98], "Sc": [1.94]}, "next_atom_beyond_those_A": 2.47, "Voronoi_volume_A3": 13.5, "Bader_charge_e": -2.23}, "top_over_its_two_ends_eV": {"r²SCAN+rVV10": [0.75, 0.44]}, "top_over_the_lowest_form_eV": {"r²SCAN+rVV10": 0.8}}, {"hop": 3, "between_forms": ["E", "B"], "atoms_that_move_A": [["N", 2.09]], "N_at_the_top": {"height_A": -2.78, "neighbours_A": {"Al": [1.82, 1.87], "Sc": [2.03]}, "next_atom_beyond_those_A": 2.33, "Voronoi_volume_A3": 10.8, "Bader_charge_e": -2.32}, "top_over_its_two_ends_eV": {"r²SCAN+rVV10": [0.78, 0.91]}, "top_over_the_lowest_form_eV": {"r²SCAN+rVV10": 0.92}}, {"hop": 4, "between_forms": ["F", "B"], "atoms_that_move_A": [["N", 2.1], ["Sc", 1.08]], "N_at_the_top": {"height_A": -3.02, "neighbours_A": {"Al": [1.85, 1.86], "Sc": [2.13, 2.14]}, "next_atom_beyond_those_A": 2.58, "Voronoi_volume_A3": 10.7, "Bader_charge_e": -2.31}, "top_over_its_two_ends_eV": {"r²SCAN+rVV10": [0.68, 0.93]}, "top_over_the_lowest_form_eV": {"r²SCAN+rVV10": 0.94}}], "lowest_route_along_[10-1]": {"hops_in_a_repeat": 12, "repeat_A": {"[10-1]": 8.66, "[-12-1]": 5.0}, "highest_hop": 4, "migration_barrier_eV": {"r²SCAN+rVV10": 0.94, "rev-vdW-DF2": 0.81}}, "lowest_route_along_[-12-1]": {"hops_in_a_repeat": 12, "repeat_A": {"[10-1]": 8.66, "[-12-1]": 5.0}, "highest_hop": 4, "migration_barrier_eV": {"r²SCAN+rVV10": 0.94, "rev-vdW-DF2": 0.81}}}], "result": {"in the perfect crystal": {"migration_barrier_eV": {"r²SCAN+rVV10": 1.09, "rev-vdW-DF2": 0.96, "RPBE+D4": 1.06}}, "along [10-1]": {"migration_barrier_eV": {"r²SCAN+rVV10": 0.94, "rev-vdW-DF2": 0.81}}, "along [-12-1]": {"migration_barrier_eV": {"r²SCAN+rVV10": 0.94, "rev-vdW-DF2": 0.81}}, "segregation_energy_eV_negative_if_bound": {"r²SCAN+rVV10": -0.62, "rev-vdW-DF2": -0.61, "RPBE+D4": -0.59}, "easiest_top_over_the_lowest_state_in_the_perfect_crystal_eV": {"r²SCAN+rVV10": 0.32, "rev-vdW-DF2": 0.2}, "easiest_direction_less_the_perfect_crystal_eV": {"r²SCAN+rVV10": -0.15, "rev-vdW-DF2": -0.15}, "agreement": "The methods agree on the sign. In r²SCAN+rVV10 and rev-vdW-DF2 the migration barrier is lower along the interface. They span 0.00 eV, or 0% of the largest.", "with_the_segregation_energy_counted": {"about": "That difference plus the segregation energy is the change in the activation energy of the flux that this defect carries, while it's dilute and in equilibrium with the perfect crystal. A strongly bound one soon fills its sites, and then gains less. Another defect may carry more.", "easiest_direction_less_the_perfect_crystal_eV": {"r²SCAN+rVV10": -0.77, "rev-vdW-DF2": -0.76}, "agreement": "The methods agree on the sign. In r²SCAN+rVV10 and rev-vdW-DF2 that flux has a lower activation energy along the interface. They span 0.01 eV, or 1% of the largest."}, "log10_rates": {"about": "The common logarithm of (kT/h) exp(−E/kT), per second, with that migration barrier as E. The prefactor is assumed, and entropies and correlation are left out, so it may be off by a few powers of ten. It's for a defect that is already there.", "at_100_C": {"easiest direction": {"r²SCAN+rVV10": 0.2, "rev-vdW-DF2": 2.0, "spread": 1.8}, "perfect crystal": {"r²SCAN+rVV10": -1.8, "rev-vdW-DF2": -0.1, "RPBE+D4": -1.4, "spread": 1.7}}, "at_400_C": {"easiest direction": {"r²SCAN+rVV10": 6.1, "rev-vdW-DF2": 7.1, "spread": 1.0}, "perfect crystal": {"r²SCAN+rVV10": 5.0, "rev-vdW-DF2": 6.0, "RPBE+D4": 5.2, "spread": 1.0}}}}, "structures": {"of": "N as an interstitial, at the interface, relaxed in r²SCAN+rVV10", "cell_A": [[8.6554, 4.9972, 0.0], [-8.6554, 4.9972, 0.0], [0.0, 0.0, 22.6063]], "interface_at_z_A": 11.3, "symbols": "Sc Al Al Al Sc Al Al Al Sc Al Al Al C C C C C C C C C C C C C C C C C C C C C C C C C C C C C C C C Sc Al Al Al Sc Al Al Al Sc Al Al Al Sc Al Al Al Sc Al Al Al Sc Al Al Al Sc Al Al Al Sc Al Al Al Sc Al Al Al Sc Al Al Al Sc Al Al Al Sc Al Al Al Sc Al Al Al Sc Al Al Al Sc Al Al Al C C C C C C C C C C C C C C C C C C C C C C C C C C C C C C C C N", "lowest_form_A": [[7.92, 4.58, 20.22], [0.74, 2.06, 20.08], [2.15, -0.39, 20.08], [6.46, -2.94, 20.09], [5.04, -0.42, 20.22], [6.51, 2.06, 20.08], [7.93, -0.39, 20.08], [3.57, 2.06, 20.08], [2.15, 4.58, 20.22], [3.62, 7.06, 20.09], [5.04, 4.61, 20.09], [0.69, 7.06, 20.08], [6.48, 3.74, 16.47], [5.76, 2.49, 16.47], [4.32, 4.99, 16.45], [3.6, 3.74, 16.47], [4.32, 2.49, 16.47], [3.6, 1.25, 16.48], [2.15, 6.24, 16.47], [1.43, 4.99, 16.48], [2.15, 3.74, 16.48], [1.43, 2.49, 16.48], [2.15, 1.24, 16.47], [1.43, -0.0, 16.48], [8.65, 2.49, 16.48], [7.92, 1.24, 16.48], [8.64, -0.0, 16.48], [7.92, -1.25, 16.47], [8.65, -2.5, 16.47], [7.92, -3.75, 16.47], [8.65, 4.99, 16.48], [7.92, 3.74, 16.48], [6.48, 1.25, 16.48], [5.76, -0.01, 16.48], [6.48, -1.26, 16.47], [5.76, -2.5, 16.45], [6.48, 6.24, 16.45], [5.76, 4.99, 16.45], [4.32, -0.01, 16.48], [3.6, -1.26, 16.47], [4.32, 7.49, 16.45], [3.6, 6.24, 16.45], [2.15, 8.74, 16.47], [1.43, 7.49, 16.47], [2.15, 7.91, 22.58], [3.58, 0.43, 22.52], [5.04, -2.11, 22.52], [0.73, 0.43, 22.52], [7.92, -2.08, 22.58], [0.69, 5.43, 22.52], [2.15, 2.89, 22.52], [6.5, 0.43, 22.52], [5.04, 2.92, 22.58], [6.46, 5.43, 22.52], [7.92, 2.89, 22.52], [3.62, 5.43, 22.52], [5.03, 6.25, 2.3], [6.48, -1.24, 2.31], [7.92, -3.75, 2.3], [3.6, -1.25, 2.31], [2.16, 1.25, 2.3], [3.59, 3.75, 2.31], [5.04, 1.25, 2.31], [0.71, 3.75, 2.3], [7.92, 1.26, 2.3], [0.71, 8.75, 2.31], [2.15, 6.25, 2.31], [6.48, 3.76, 2.31], [7.92, 4.6, 4.7], [0.72, 2.08, 4.64], [2.16, -0.42, 4.68], [6.48, -2.91, 4.63], [5.05, -0.42, 4.7], [6.47, 2.11, 4.68], [7.92, -0.39, 4.64], [3.59, 2.09, 4.67], [2.14, 4.59, 4.67], [3.6, 7.07, 4.67], [5.02, 4.6, 4.67], [0.71, 7.09, 4.67], [2.16, 7.9, 7.02], [3.62, 0.42, 7.09], [5.02, -2.06, 7.09], [0.7, 0.39, 7.05], [7.94, -2.06, 6.95], [0.71, 5.42, 7.05], [2.15, 2.94, 7.05], [6.44, 0.44, 7.05], [5.03, 2.94, 7.02], [6.48, 5.41, 7.09], [7.92, 2.96, 7.09], [3.54, 5.39, 7.07], [4.95, 6.22, 9.46], [6.42, -1.27, 9.53], [7.86, -3.76, 9.52], [3.58, -1.2, 9.54], [2.08, 1.24, 9.35], [3.46, 3.72, 9.5], [4.97, 1.26, 9.51], [0.66, 3.74, 9.49], [7.86, 1.22, 9.35], [0.67, 8.71, 9.52], [2.05, 6.18, 9.51], [6.51, 3.74, 9.55], [6.48, 3.74, 13.14], [5.04, 3.74, 13.13], [4.32, 4.99, 13.12], [2.87, 4.99, 13.13], [4.32, 2.49, 13.14], [2.88, 2.49, 13.13], [2.15, 6.24, 13.14], [0.71, 6.24, 13.15], [2.15, 3.74, 13.14], [0.71, 3.74, 13.14], [2.15, 1.24, 13.12], [0.71, 1.24, 13.13], [8.64, 2.49, 13.15], [7.2, 2.49, 13.15], [8.64, -0.01, 13.15], [7.2, -0.01, 13.15], [8.64, -2.5, 13.14], [7.2, -2.5, 13.14], [8.64, 4.99, 13.14], [7.2, 4.99, 13.14], [6.48, 1.24, 13.15], [5.04, 1.24, 13.14], [6.48, -1.26, 13.15], [5.04, -1.25, 13.14], [6.48, 6.24, 13.13], [5.04, 6.24, 13.12], [4.32, -0.01, 13.14], [2.88, -0.01, 13.13], [4.32, 7.49, 13.13], [2.87, 7.49, 13.13], [2.15, 8.74, 13.14], [0.71, 8.74, 13.14], [6.44, -2.93, 8.2]], "top_of_the_easiest_route_A": [[7.92, 4.58, 20.22], [0.74, 2.06, 20.08], [2.15, -0.39, 20.08], [6.46, -2.94, 20.09], [5.04, -0.42, 20.22], [6.51, 2.06, 20.08], [7.93, -0.39, 20.08], [3.57, 2.06, 20.08], [2.15, 4.58, 20.22], [3.62, 7.06, 20.09], [5.04, 4.61, 20.09], [0.69, 7.06, 20.08], [6.48, 3.74, 16.47], [5.76, 2.49, 16.47], [4.32, 4.99, 16.45], [3.6, 3.74, 16.47], [4.32, 2.49, 16.47], [3.6, 1.25, 16.48], [2.15, 6.24, 16.47], [1.43, 4.99, 16.48], [2.15, 3.74, 16.48], [1.43, 2.49, 16.48], [2.15, 1.24, 16.47], [1.43, -0.0, 16.48], [8.65, 2.49, 16.48], [7.92, 1.24, 16.48], [8.64, -0.0, 16.48], [7.92, -1.25, 16.47], [8.65, -2.5, 16.47], [7.92, -3.75, 16.47], [8.65, 4.99, 16.48], [7.92, 3.74, 16.48], [6.48, 1.25, 16.48], [5.76, -0.01, 16.48], [6.48, -1.26, 16.47], [5.76, -2.5, 16.45], [6.48, 6.24, 16.45], [5.76, 4.99, 16.45], [4.32, -0.01, 16.48], [3.6, -1.26, 16.47], [4.32, 7.49, 16.45], [3.6, 6.24, 16.45], [2.15, 8.74, 16.47], [1.43, 7.49, 16.47], [2.15, 7.91, 22.57], [3.57, 0.43, 22.51], [5.03, -2.11, 22.51], [0.73, 0.43, 22.51], [7.92, -2.08, 22.58], [0.68, 5.43, 22.51], [2.15, 2.89, 22.51], [6.5, 0.43, 22.51], [5.04, 2.92, 22.58], [6.46, 5.42, 22.52], [7.91, 2.89, 22.51], [3.62, 5.43, 22.51], [5.03, 6.25, 2.3], [6.47, -1.25, 2.29], [7.91, -3.75, 2.3], [3.59, -1.25, 2.28], [2.14, 1.26, 2.29], [3.59, 3.76, 2.3], [5.03, 1.26, 2.3], [0.7, 3.76, 2.29], [7.91, 1.25, 2.3], [0.69, 8.75, 2.29], [2.14, 6.26, 2.29], [6.47, 3.75, 2.31], [7.92, 4.59, 4.67], [0.69, 2.1, 4.65], [2.12, -0.44, 4.61], [6.47, -2.92, 4.66], [5.04, -0.43, 4.63], [6.46, 2.09, 4.7], [7.91, -0.4, 4.66], [3.59, 2.1, 4.66], [2.15, 4.61, 4.64], [3.6, 7.08, 4.66], [5.03, 4.57, 4.68], [0.69, 7.08, 4.65], [2.14, 7.9, 6.97], [3.54, 0.34, 6.86], [5.02, -2.04, 7.04], [0.72, 0.43, 7.04], [7.9, -2.05, 6.99], [0.73, 5.42, 7.03], [2.07, 3.03, 6.98], [6.46, 0.42, 7.1], [4.97, 2.89, 7.12], [6.51, 5.41, 7.05], [7.9, 2.95, 7.07], [3.57, 5.42, 7.08], [5.12, 6.29, 9.35], [6.55, -1.17, 9.54], [8.02, -3.73, 9.46], [3.61, -1.33, 9.55], [2.4, 1.32, 9.23], [3.58, 3.91, 9.73], [5.27, 1.38, 9.88], [0.8, 3.79, 9.45], [8.05, 1.31, 9.4], [0.8, 8.84, 9.48], [2.24, 6.26, 9.5], [6.64, 3.84, 9.53], [6.48, 3.74, 13.14], [5.04, 3.74, 13.15], [4.32, 4.99, 13.13], [2.88, 4.99, 13.14], [4.32, 2.49, 13.16], [2.88, 2.49, 13.15], [2.16, 6.24, 13.14], [0.71, 6.24, 13.14], [2.15, 3.74, 13.15], [0.71, 3.74, 13.14], [2.16, 1.24, 13.14], [0.71, 1.24, 13.13], [8.65, 2.49, 13.14], [7.21, 2.49, 13.15], [8.65, -0.01, 13.15], [7.2, -0.0, 13.15], [8.65, -2.5, 13.13], [7.2, -2.5, 13.13], [8.65, 4.99, 13.13], [7.21, 4.99, 13.13], [6.48, 1.24, 13.16], [5.04, 1.24, 13.16], [6.48, -1.25, 13.14], [5.04, -1.25, 13.14], [6.48, 6.24, 13.12], [5.04, 6.24, 13.12], [4.32, -0.01, 13.16], [2.88, -0.01, 13.14], [4.32, 7.49, 13.13], [2.88, 7.49, 13.13], [2.15, 8.74, 13.14], [0.71, 8.74, 13.14], [4.32, 1.23, 8.29]]}, "notes_on_the_results": {"doubts": ["For N as an interstitial, at the interface: in RPBE+D4, the point that the search took for its top along [10-1] lies under its lowest form or another point of that route, so no barrier is given, nor any value that this route might decide.", "For N as an interstitial, at the interface: in RPBE+D4, the point that the search took for its top along [-12-1] lies under its lowest form or another point of that route, so no barrier is given, nor any value that this route might decide."]}, "run_times": ["r²SCAN+rVV10 stresses of the perfect crystal, for its lattice, in the DFT code (4 atoms): 7 s on 16 vCPUs (AMD EPYC).", "search for forms and paths on the learned potential PET-MAD (137 atoms): 4,301 s on 16 vCPUs (Intel Xeon).", "r²SCAN+rVV10 relaxations of forms, paths and saddles in the DFT code, 19 runs (137 atoms): 12 to 269 s each on one H100.", "force constants on the learned potential PET-MAD, from which DFT's optimiser starts, 15 runs (137 atoms): 33 to 420 s each on 8 vCPUs (AMD EPYC, Intel Xeon).", "search for forms and paths on the learned potential PET-MAD, 18 runs (109 to 137 atoms): 3 to 2,245 s each on 8 vCPUs (AMD EPYC, Intel Xeon).", "r²SCAN+rVV10 single point, with a search for lower electronic states, in the DFT code, 13 runs (136 to 137 atoms): 26 to 37 s each on one H100.", "rev-vdW-DF2 stresses of the perfect crystal, for its lattice, in the DFT code (4 atoms): 7 s on 16 vCPUs (AMD EPYC).", "rev-vdW-DF2 single point, with a search for lower electronic states, in the DFT code, 5 runs (136 to 137 atoms): 20 to 26 s each on one H100.", "RPBE+D4 stresses of the perfect crystal, for its lattice, in the DFT code (4 atoms): 8 s on 16 vCPUs (AMD EPYC).", "RPBE+D4 single point, with a search for lower electronic states, in the DFT code, 5 runs (136 to 137 atoms): 17 to 25 s each on one H100.", "r²SCAN+rVV10 relaxations of forms, paths and saddles in the DFT code, 3 runs (109 atoms): 230 to 728 s each on 8 vCPUs (AMD EPYC, AMD EPYC 9755).", "r²SCAN+rVV10 single point, with a search for lower electronic states, in the DFT code, 5 runs (108 to 109 atoms): 356 to 505 s each on 8 vCPUs (AMD EPYC 9755).", "rev-vdW-DF2 single point, with a search for lower electronic states, in the DFT code, 3 runs (108 to 109 atoms): 173 to 192 s each on 8 vCPUs (AMD EPYC 9755).", "RPBE+D4 single point, with a search for lower electronic states, in the DFT code, 3 runs (108 to 109 atoms): 140 to 188 s each on 8 vCPUs (AMD EPYC 9755, Intel Xeon 6975P-C)."]}